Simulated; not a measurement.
{"formula": "Fr3PoF8", "space_group": "I-42m", "property": "plasma frequency and Fermi velocity", "method": {"name": "r²SCAN", "program": "The DFT code and BoltzTraP2 26.3.1", "known_error": "In our tests on 28 metals, its plasma frequencies missed the measured ones by 13% in the median and were mostly too high, most of all in the magnets Fe and FeSn, at 1.7 and 2.6 times the measured."}, "notes": ["BoltzTraP2 interpolated the bands from 196 irreducible k-points. The sums over the Fermi surface are at 300 K, without spin–orbit coupling. The plasma frequency is Drude's, unscreened. All electrons are taken to have one mean free path λ, which isn't calculated. Correlations that make electrons heavier are left out.", "These are the figures of the magnetic order that is given, and can change much with that order.", "The remaining notes are on the crystal's structure and ground state.", "Nearly all the compounds of Fr and Po from which the hull is built are copies of like elements' compounds, so a missing competing phase is likelier than usual.", "Without a U, r²SCAN can turn an insulating oxide or halide with moments into a metal.", "r²SCAN can give a metal moments that are too large, or that the real one lacks, and can choose the wrong order."], "caution": "Some of these results are doubtful; see the notes after them.", "structure": {"cell": {"a": 7.417, "c": 9.447}, "sites": [["Fr", "2a", 0, 0, 0], ["Fr", "4d", 0, 0.5, 0.25], ["Po", "2b", 0, 0, 0.5], ["F", "8i", 0.1207, 0.1207, 0.3133], ["F", "8i", 0.1968, 0.1968, 0.5646]], "relaxed_in": "r²SCAN", "starting_structure": "a guess, made by putting other elements into another crystal's structure, with its cell estimated from like compounds, by learned potentials and a fit to DFT's volumes"}, "values": {"plasma_frequency_eV": 0.15, "rms_fermi_velocity_1e5_m_per_s": 0.96, "resistivity_times_mean_free_path_1e-16_ohm_m2": null, "lowest_plasma_frequency_eV": 0.15, "highest_plasma_frequency_eV": 0.17, "resistivity_times_mean_free_path_along_best_axis_1e-16_ohm_m2": null, "resistivity_times_mean_free_path_along_worst_axis_1e-16_ohm_m2": null, "spin_polarisation_of_current_percent": -68}, "ground_state": {"method": "r²SCAN", "program": "dft", "energy_above_hull_meV_per_atom": 0, "magnetic_order": "ferromagnetic", "kind_of_order_is_decided_in_this_method": false}, "notes_on_the_results": {"notes": ["The plasma frequency is 0.15 eV in the ab plane and 0.17 along c, with a root mean square of 0.15.", "The resistivity times λ is 2600 × 10⁻¹⁶ Ω m² in the ab plane and 1900 along c, with a harmonic mean of 2300. A product of over 999 isn't given as a value, since it is only rough, and the k-mesh's noise can make it far too low.", "The mean plasma frequency is 0.06 eV for the majority spin and 0.14 eV for the minority spin, which add in squares. In these sums the two spins have 0.01 and 0.01 states per eV and atom, with root-mean-square velocities of 0.51 and 1.36 × 10⁵ m/s. With one relaxation time, the current's spin polarisation is 68%, in favour of the minority spin.", "A plasma frequency under 0.2 eV may be mostly the k-mesh's noise.", "In this method it has few carriers, whose number rests on a slight overlap of the bands, so these figures are only rough.", "The remaining notes are on the crystal's structure and ground state.", "The magnetic order is undecided, since a rougher run with opposed spins, which are slight within the atomic spheres, ended near or below parallel spins and wasn't followed up."]}, "run_times": {"this_property": ["r²SCAN single point with band energies, 5 runs (12 atoms, 7×7×7 k-mesh, spin-polarised): from 35 s (bands at 40 k-points) to 2.4 min (bands at 196 k-points) on 16 vCPUs, summing to 7.0 min.", "BoltzTraP2, band interpolation and Boltzmann transport, 3 runs (12 atoms, 2 bands): from 2 s (40 irreducible k-points) to 3 s (196 irreducible k-points) on 4 vCPUs (AMD EPYC), summing to 8 s.", "Together these used 1.9 vCPU-hours."]}}